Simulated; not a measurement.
{"material": "P2₁/c La₂SiO₅(10-1) on Pmn2₁ Cu₂CdSiS₄(010)", "family": "junctions of semiconductors and insulators", "design": {"substrate": "Cu2CdSiS4", "film": "La2SiO5", "fit": 1}, "method": "One abrupt interface between two stoichiometric slabs in vacuum, at 0 K, with the film strained to the substrate. Indices are on the axes of each space group's standard setting. Each crystal was relaxed beforehand in r²SCAN+rVV10 in VASP. The learned potential PET-MAD ranked its faces and endings, and with D3 chose the arrangement, and but for magnetic metals and some other magnets set the film's thinning and inner displacements and each slab's far face, which DFT holds as they are. r²SCAN+rVV10 in our DFT code (PAW, 480 eV, dipole correction) relaxed up to 6 Å on each side of the interface, and the same atoms of each slab alone, for up to three pairs of endings. The values are those of the pair with the highest work of separation less the cost of its two cuts, which is the potential's less what the bare slabs gain in DFT. Band edges are those of the unstrained bulk crystals in HSE06, plus any spin–orbit shift from r²SCAN in VASP, lined up by the atoms' potentials in each slab's middle, and followed to the interface along any field there.", "check_against_measurements": {"summary": "The valence offsets were compared with published measurements on 103 pairs, whatever face was measured, and the conduction offsets on 40, many of them derived from measured gaps. They were 0.91 and 0.93 eV off (root mean square). Half of the valence offsets were within 0.38 eV, but 19 missed by over 1 eV, and the worst by 3.9 eV. Sorted afterwards, those with a face that is said to be made neutral by a partly filled plane, or with a warning of a field, did no better than predicting no change, and those with a gap of over 6 eV were about 1.2 eV off. The work and the dipole are unchecked. About a fifth of the library was added after this comparison: most of its magnets, ordered alloys and semimetals, every crystal of over 24 atoms, and those with Pr, Nd or a noble gas.", "properties": {"valence offset": {"bar": "missed, with a mean error in a change of 0.92 eV, against a bar of 0.35 and 1.76 for predicting no change", "least_change_taken_as_resolved": "0.95 eV"}, "conduction offset": {"bar": "missed, with a mean error in a change of 0.70 eV, against a bar of 0.35 and 1.42 for predicting no change", "least_change_taken_as_resolved": "0.95 eV"}}}, "warnings": ["Only those faces of La₂SiO₅ that have small cells were tried, so it may have one of lower energy.", "Nothing tests how far the two crystals would react in time, or whether this interface could be grown. Other faces, endings or oxygen contents can give very different values."], "substrate": {"formula": "Cu2CdSiS4", "space_group": "Pmn2_1", "lattice_lengths_A": [7.579, 6.415, 6.223], "face": "(010)", "cells_in_the_ending": 1, "outer_planes_before_relaxing": "Cu₂S₂, SiS at 0.9 Å, CdS at 1.2 Å", "on_the_relaxed_bare_face": "each element's outermost atom lies at a depth of 0.0 Å for S, 0.7 Å for Cu, 1.0 Å for Si and 1.2 Å for Cd", "hse06_gap_eV": 2.36, "r2scan_rvv10_gap_without_spin_orbit_coupling_eV": 1.44, "spin_orbit_coupling_included": true, "bare_ionisation_energy_eV": 5.95, "bare_electron_affinity_eV": 3.59}, "film": {"formula": "La2SiO5", "space_group": "P2_1/c", "lattice_lengths_A": [9.279, 7.502, 7.012], "face": "(10-1)", "cells_in_the_ending": 1, "outer_planes_before_relaxing": "O₂, O₃ at 0.4 Å, La₂Si at 1.0 Å, La₂Si at 1.3 Å", "on_the_relaxed_bare_face": "each element's outermost atom lies at a depth of 0.0 Å for O, 0.9 Å for La and 1.0 Å for Si", "note": "The lattice lengths are the unstrained crystal's, and the bare levels the strained film's.", "hse06_gap_eV": 6.24, "r2scan_rvv10_gap_without_spin_orbit_coupling_eV": 5.07, "spin_orbit_coupling_included": true, "bare_ionisation_energy_eV": 7.08, "bare_electron_affinity_eV": 0.84}, "fit": "2 cells of La₂SiO₅(10-1) on 3 of Cu₂CdSiS₄(010), with [010] along [100], in 141.5 Å² and 384 atoms; the film is strained by +1.0% and −3.6% in the plane and +1.2% along its normal", "values": {"valence_offset_eV": -1.69, "conduction_offset_eV": 2.19, "work_of_separation_J_per_m2": 0.44, "shortest_distance_across_A": 2.03, "interface_dipole_eV": -0.56, "alignment": "straddling (type I), with the lower conduction edge in Cu₂CdSiS₄ and the higher valence edge in Cu₂CdSiS₄"}, "standard_errors": {}, "definitions": {"valence_offset_eV": "The film's valence edge less the substrate's.", "conduction_offset_eV": "The film's conduction edge less the substrate's.", "work_of_separation_J_per_m2": "The energy to part the interface into two relaxed slabs, with the film still strained.", "shortest_distance_across_A": "The shortest distance between an atom of the substrate and one of the film.", "interface_dipole_eV": "How far joining raises the film's levels against the substrate's, from where a common vacuum level puts them."}, "search": ["the learned potential PET-MAD, with D3's dispersion, relaxed 32 placings, and has a work of separation of 0.51 J/m² for this one", "Cu₂CdSiS₄ ends, before relaxing and in one cell of its face, in Cu₂S₂, SiS at 0.9 Å, CdS at 1.2 Å", "La₂SiO₅ ends, before relaxing and in one cell of its face, in O₂, O₃ at 0.4 Å, La₂Si at 1.0 Å, La₂Si at 1.3 Å"], "other_endings": [], "bonding": "shortest distance across 2.03 Å (O–Cu, the film's atom first); contacts within 1.17 times their covalent radii and 0.7 Å of both atoms' shortest: O–Cu 2.1 per nm² at 2.03–2.14 Å, La–S 3.5 per nm² at 3.05–3.33 Å, La–Cu 0.7 per nm² at 3.59 Å", "structure": {"cell_A": [[0.0, 7.579, 0.0], [-18.67, 0.0, 0.0], [0.0, 0.0, 57.6]], "symbols": "S S Cu Cu S Si Cd S S Cd Si S Cu Cu S S S S Cu Cu S Si Cd S S Cd Si S Cu Cu S S S S Cu Cu S Si Cd S S Cd Si S Cu Cu S S S S Cu Cu S Si Cd S S Cd Si S Cu Cu S S S S Cu Cu S Si Cd S S Cd Si S Cu Cu S S S S Cu Cu S Si Cd S S Cd Si S Cu Cu S S S S Cu Cu S Si Cd S S Cd Si S Cu Cu S S S S Cu Cu S Si Cd S S Cd Si S Cu Cu S S S S Cu Cu S Si Cd S S Cd Si S Cu Cu S S S S Cu Cu S Si Cd S S Cd Si S Cu Cu S S S S Cu Cu S Si Cd S S Cd Si S Cu Cu S S S S Cu Cu S Si Cd S S Cd Si S Cu Cu S S O O O O O La La Si Si La La O O O O O O O O O O La La Si Si La La O O O O O O O O O O La La Si Si La La O O O O O O O O O O La La Si Si La La O O O O O O O O O O La La Si Si La La O O O O O O O O O O La La Si Si La La O O O O O O O O O O La La Si Si La La O O O O O O O O O O La La Si Si La La O O O O O O O O O O La La Si Si La La O O O O O O O O O O La La Si Si La La O O O O O O O O O O La La Si Si La La O O O O O O O O O O La La Si Si La La O O O O O", "substrate_atoms": 192, "positions_from_the_learned_potential_A": [[-11.63, 1.71, 6.94], [-11.63, 5.88, 6.94], [-9.55, 1.84, 7.68], [-9.55, 5.73, 7.69], [-8.31, 7.58, 7.69], [-12.38, 0.0, 7.96], [-12.33, 3.8, 8.2], [-8.68, 3.79, 8.35], [-11.86, 0.0, 10.07], [-9.31, 0.0, 10.1], [-9.29, 3.79, 10.41], [-11.42, 3.79, 10.58], [-6.21, 1.86, 11.26], [-6.21, 5.73, 11.26], [-8.49, 2.07, 11.39], [-8.49, 5.52, 11.39], [-11.61, 1.7, 13.41], [-11.61, 5.88, 13.41], [-9.34, 1.91, 13.52], [-9.34, 5.67, 13.52], [-8.31, 0.0, 14.25], [-12.4, 0.0, 14.43], [-12.43, 3.79, 14.62], [-8.74, 3.79, 14.69], [-11.85, 0.0, 16.5], [-9.32, 0.0, 16.57], [-9.29, 3.79, 16.76], [-11.43, 3.79, 16.95], [-6.23, 1.88, 17.68], [-6.23, 5.7, 17.68], [-8.49, 2.09, 17.79], [-8.49, 5.49, 17.79], [-11.61, 1.7, 19.82], [-11.61, 5.88, 19.82], [-9.34, 1.91, 19.93], [-9.34, 5.67, 19.93], [-8.31, 0.0, 20.66], [-12.4, 0.0, 20.85], [-12.43, 3.79, 21.04], [-8.74, 3.79, 21.11], [-11.85, 0.0, 22.92], [-9.32, 0.0, 22.99], [-9.29, 3.79, 23.18], [-11.43, 3.79, 23.36], [-6.23, 1.88, 24.09], [-6.23, 5.7, 24.09], [-8.49, 2.09, 24.2], [-8.49, 5.49, 24.2], [-11.63, 1.73, 26.27], [-11.62, 5.87, 26.25], [-9.35, 1.95, 26.34], [-9.36, 5.67, 26.33], [-8.31, 0.01, 26.98], [-12.42, 0.01, 27.26], [-12.41, 3.83, 27.57], [-8.82, 3.82, 27.55], [-11.86, 7.54, 29.33], [-9.34, 7.49, 29.27], [-9.27, 3.72, 29.66], [-11.42, 3.64, 29.97], [-6.28, 2.04, 29.85], [-6.54, 5.69, 29.93], [-8.4, 1.96, 30.44], [-8.6, 5.49, 30.68], [-5.41, 1.71, 6.94], [-5.4, 5.88, 6.94], [-3.33, 1.84, 7.68], [-3.33, 5.73, 7.69], [-2.08, 7.58, 7.69], [-6.16, 0.0, 7.96], [-6.11, 3.8, 8.2], [-2.46, 3.79, 8.35], [-5.64, 0.0, 10.07], [-3.09, 0.0, 10.1], [-3.07, 3.79, 10.41], [-5.2, 3.79, 10.58], [-18.66, 1.86, 11.26], [-18.66, 5.73, 11.26], [-2.26, 2.07, 11.39], [-2.26, 5.52, 11.39], [-5.38, 1.7, 13.41], [-5.38, 5.88, 13.41], [-3.11, 1.91, 13.52], [-3.11, 5.67, 13.52], [-2.09, 0.0, 14.25], [-6.18, 0.0, 14.43], [-6.2, 3.79, 14.62], [-2.52, 3.79, 14.69], [-5.63, 0.0, 16.5], [-3.09, 0.0, 16.57], [-3.07, 3.79, 16.76], [-5.2, 3.79, 16.95], [-0.0, 1.88, 17.68], [-0.0, 5.7, 17.68], [-2.27, 2.09, 17.79], [-2.27, 5.49, 17.79], [-5.38, 1.7, 19.82], [-5.38, 5.88, 19.82], [-3.11, 1.91, 19.93], [-3.11, 5.67, 19.93], [-2.09, 0.0, 20.66], [-6.18, 0.0, 20.85], [-6.2, 3.79, 21.04], [-2.52, 3.79, 21.11], [-5.63, 0.0, 22.92], [-3.09, 0.0, 22.99], [-3.07, 3.79, 23.18], [-5.2, 3.79, 23.36], [-0.0, 1.88, 24.09], [-0.0, 5.7, 24.09], [-2.27, 2.09, 24.2], [-2.27, 5.49, 24.2], [-5.4, 1.73, 26.24], [-5.39, 5.86, 26.23], [-3.14, 1.82, 26.29], [-3.11, 5.72, 26.32], [-2.12, 0.0, 27.17], [-6.19, 0.0, 27.2], [-6.28, 3.8, 27.48], [-2.59, 3.76, 27.36], [-5.59, 0.01, 29.27], [-3.07, 7.49, 29.57], [-3.04, 3.79, 29.43], [-5.17, 3.93, 29.91], [-0.22, 2.02, 30.59], [-18.53, 5.62, 29.75], [-2.49, 2.13, 30.59], [-1.99, 5.38, 30.36], [-17.85, 1.71, 6.94], [-17.85, 5.88, 6.94], [-15.77, 1.84, 7.68], [-15.77, 5.73, 7.69], [-14.53, 7.58, 7.69], [-18.61, 0.0, 7.96], [-18.55, 3.8, 8.2], [-14.91, 3.79, 8.35], [-18.09, 0.0, 10.07], [-15.54, 0.0, 10.1], [-15.52, 3.79, 10.41], [-17.65, 3.79, 10.58], [-12.44, 1.86, 11.26], [-12.44, 5.73, 11.26], [-14.71, 2.07, 11.39], [-14.71, 5.52, 11.39], [-17.83, 1.7, 13.41], [-17.83, 5.88, 13.41], [-15.56, 1.91, 13.52], [-15.56, 5.67, 13.52], [-14.54, 0.0, 14.25], [-18.63, 0.0, 14.43], [-18.65, 3.79, 14.62], [-14.96, 3.79, 14.69], [-18.08, 0.0, 16.5], [-15.54, 0.0, 16.57], [-15.52, 3.79, 16.76], [-17.65, 3.79, 16.95], [-12.45, 1.88, 17.68], [-12.45, 5.7, 17.68], [-14.72, 2.09, 17.79], [-14.72, 5.49, 17.79], [-17.83, 1.7, 19.82], [-17.83, 5.88, 19.82], [-15.56, 1.91, 19.93], [-15.56, 5.67, 19.93], [-14.54, 0.0, 20.66], [-18.63, 0.0, 20.85], [-18.65, 3.79, 21.04], [-14.96, 3.79, 21.11], [-18.08, 0.0, 22.92], [-15.54, 0.0, 22.99], [-15.52, 3.79, 23.18], [-17.65, 3.79, 23.36], [-12.45, 1.88, 24.09], [-12.45, 5.7, 24.09], [-14.72, 2.09, 24.2], [-14.72, 5.49, 24.2], [-17.86, 1.7, 26.23], [-17.84, 5.92, 26.28], [-15.59, 1.85, 26.32], [-15.57, 5.61, 26.34], [-14.54, 7.54, 27.02], [-18.66, 0.04, 27.31], [-0.04, 3.8, 27.38], [-14.94, 3.71, 27.43], [-18.08, 0.16, 29.41], [-15.54, 0.1, 29.32], [-15.48, 3.71, 29.49], [-17.6, 3.65, 29.7], [-12.32, 1.72, 30.84], [-12.54, 5.58, 30.21], [-14.59, 2.08, 30.56], [-14.79, 5.5, 30.34], [-0.69, 7.38, 50.66], [-4.01, 3.11, 50.38], [-15.87, 2.01, 50.32], [-1.94, 4.88, 50.15], [-15.81, 5.77, 50.05], [-2.03, 1.81, 49.8], [-17.1, 0.09, 49.7], [-1.23, 6.23, 49.63], [-5.15, 2.31, 49.54], [-17.16, 3.95, 49.35], [-4.27, 5.37, 49.34], [-18.55, 2.04, 49.0], [-4.45, 1.0, 48.93], [-18.58, 5.84, 48.74], [-2.32, 7.05, 48.71], [-5.61, 3.44, 48.41], [-2.21, 2.38, 47.5], [-5.49, 6.41, 47.21], [-17.18, 0.13, 47.2], [-3.44, 4.78, 47.04], [-17.33, 3.93, 46.98], [-3.49, 0.29, 46.69], [-18.6, 1.98, 46.53], [-2.74, 3.49, 46.41], [-15.88, 7.28, 46.32], [-0.02, 5.78, 46.23], [-5.79, 4.13, 46.08], [-1.27, 0.14, 45.77], [-5.84, 0.98, 45.68], [-1.43, 3.92, 45.55], [-3.78, 2.64, 45.48], [-16.43, 6.18, 45.24], [-3.63, 7.27, 44.29], [-16.28, 3.23, 44.05], [-18.63, 1.95, 43.98], [-4.89, 4.87, 43.84], [-0.09, 5.73, 43.75], [-4.91, 1.75, 43.44], [-1.37, 0.1, 43.31], [-4.16, 6.15, 43.21], [-17.32, 2.38, 43.12], [-1.44, 3.89, 43.0], [-16.58, 5.55, 42.86], [-2.7, 1.96, 42.55], [-16.61, 1.1, 42.47], [-2.85, 5.78, 42.33], [-5.2, 6.98, 42.27], [-17.85, 3.47, 42.02], [-5.05, 2.39, 41.06], [-17.69, 6.46, 40.82], [-1.37, 0.09, 40.75], [-6.29, 4.76, 40.61], [-1.52, 3.91, 40.53], [-6.31, 0.32, 40.22], [-2.78, 1.97, 40.09], [-5.57, 3.49, 39.97], [-0.06, 7.29, 39.87], [-2.85, 5.77, 39.77], [-17.98, 4.12, 39.64], [-4.13, 0.13, 39.33], [-18.0, 1.0, 39.25], [-4.26, 3.92, 39.1], [-15.94, 2.64, 39.03], [-0.59, 6.18, 38.79], [-15.79, 7.27, 37.84], [-0.46, 3.19, 37.58], [-2.84, 1.99, 37.54], [-17.03, 4.86, 37.41], [-2.95, 5.72, 37.32], [-17.12, 1.73, 37.0], [-4.22, 0.1, 36.87], [-16.36, 6.16, 36.76], [-1.52, 2.34, 36.66], [-4.3, 3.9, 36.53], [-0.77, 5.51, 36.39], [-5.57, 1.97, 36.13], [-0.84, 1.02, 36.08], [-5.76, 5.72, 35.88], [-17.44, 6.99, 35.87], [-2.03, 3.44, 35.56], [-17.37, 2.39, 34.68], [-2.01, 6.28, 34.41], [-4.36, 0.08, 34.46], [-18.57, 4.79, 34.08], [-4.37, 3.85, 34.06], [-18.65, 0.38, 33.79], [-5.71, 1.93, 33.7], [-17.79, 3.5, 33.53], [-3.07, 7.21, 33.56], [-5.88, 5.78, 33.37], [-2.26, 4.02, 33.19], [-16.45, 0.07, 33.03], [-2.25, 0.94, 33.12], [-16.39, 3.86, 32.83], [-0.15, 2.62, 32.61], [-3.73, 6.22, 32.46], [-10.03, 7.38, 50.66], [-13.35, 3.11, 50.38], [-6.54, 2.01, 50.32], [-11.27, 4.88, 50.15], [-6.48, 5.77, 50.05], [-11.36, 1.81, 49.8], [-7.77, 0.09, 49.7], [-10.57, 6.23, 49.63], [-14.48, 2.31, 49.54], [-7.83, 3.95, 49.35], [-13.61, 5.37, 49.34], [-9.21, 2.04, 49.0], [-13.79, 1.0, 48.93], [-9.25, 5.84, 48.74], [-11.65, 7.05, 48.71], [-14.94, 3.44, 48.41], [-11.54, 2.38, 47.5], [-14.82, 6.41, 47.21], [-7.84, 0.13, 47.2], [-12.77, 4.78, 47.04], [-8.0, 3.93, 46.98], [-12.83, 0.29, 46.69], [-9.27, 1.98, 46.53], [-12.07, 3.49, 46.41], [-6.54, 7.28, 46.32], [-9.36, 5.78, 46.23], [-15.13, 4.13, 46.08], [-10.61, 0.14, 45.77], [-15.17, 0.98, 45.68], [-10.76, 3.92, 45.55], [-13.12, 2.64, 45.48], [-7.1, 6.18, 45.24], [-12.96, 7.27, 44.29], [-6.95, 3.23, 44.05], [-9.3, 1.95, 43.98], [-14.22, 4.87, 43.84], [-9.43, 5.73, 43.75], [-14.25, 1.75, 43.44], [-10.71, 0.1, 43.31], [-13.5, 6.15, 43.21], [-7.99, 2.38, 43.12], [-10.78, 3.89, 43.0], [-7.25, 5.55, 42.86], [-12.04, 1.96, 42.55], [-7.27, 1.1, 42.47], [-12.18, 5.78, 42.33], [-14.54, 6.98, 42.27], [-8.51, 3.47, 42.02], [-14.38, 2.39, 41.06], [-8.36, 6.46, 40.82], [-10.71, 0.09, 40.75], [-15.62, 4.76, 40.61], [-10.85, 3.91, 40.53], [-15.65, 0.32, 40.22], [-12.11, 1.97, 40.09], [-14.9, 3.49, 39.97], [-9.39, 7.29, 39.87], [-12.18, 5.77, 39.77], [-8.64, 4.12, 39.64], [-13.46, 0.13, 39.33], [-8.67, 1.0, 39.25], [-13.59, 3.92, 39.1], [-6.61, 2.64, 39.03], [-9.93, 6.18, 38.79], [-6.46, 7.27, 37.84], [-9.81, 3.21, 37.59], [-12.19, 2.02, 37.49], [-7.76, 4.91, 37.43], [-12.31, 5.76, 37.29], [-7.77, 1.75, 37.02], [-13.55, 0.11, 36.83], [-7.04, 6.18, 36.76], [-10.86, 2.41, 36.64], [-13.65, 3.9, 36.53], [-10.08, 5.62, 36.38], [-14.92, 1.95, 36.09], [-10.2, 1.1, 35.99], [-15.05, 5.77, 35.86], [-8.09, 7.08, 35.91], [-11.36, 3.54, 35.56], [-7.93, 2.39, 34.74], [-11.16, 6.49, 34.24], [-13.58, 0.08, 34.26], [-8.93, 4.96, 34.34], [-13.7, 3.85, 34.06], [-9.23, 0.51, 33.71], [-15.1, 1.93, 33.66], [-8.41, 3.59, 33.7], [-12.29, 7.27, 33.34], [-15.14, 5.79, 33.33], [-11.58, 4.1, 33.2], [-7.09, 0.13, 33.03], [-11.66, 0.99, 32.62], [-7.05, 3.8, 32.84], [-9.64, 2.84, 32.97], [-12.8, 6.09, 32.33]], "relaxed_positions_A": [[-11.63, 1.71, 6.94], [-11.63, 5.88, 6.94], [-9.55, 1.84, 7.68], [-9.55, 5.73, 7.69], [-8.31, 7.58, 7.69], [-12.38, 0.0, 7.96], [-12.33, 3.8, 8.2], [-8.68, 3.79, 8.35], [-11.86, 0.0, 10.07], [-9.31, 0.0, 10.1], [-9.29, 3.79, 10.41], [-11.42, 3.79, 10.58], [-6.21, 1.86, 11.26], [-6.21, 5.73, 11.26], [-8.49, 2.07, 11.39], [-8.49, 5.52, 11.39], [-11.61, 1.7, 13.41], [-11.61, 5.88, 13.41], [-9.34, 1.91, 13.52], [-9.34, 5.67, 13.52], [-8.31, 0.0, 14.25], [-12.4, 0.0, 14.43], [-12.43, 3.79, 14.62], [-8.74, 3.79, 14.69], [-11.85, 0.0, 16.5], [-9.32, 0.0, 16.57], [-9.29, 3.79, 16.76], [-11.43, 3.79, 16.95], [-6.23, 1.88, 17.68], [-6.23, 5.7, 17.68], [-8.49, 2.09, 17.79], [-8.49, 5.49, 17.79], [-11.61, 1.7, 19.82], [-11.61, 5.88, 19.82], [-9.34, 1.91, 19.93], [-9.34, 5.67, 19.93], [-8.31, 0.0, 20.66], [-12.4, 0.0, 20.85], [-12.43, 3.79, 21.04], [-8.74, 3.79, 21.11], [-11.85, 0.0, 22.92], [-9.32, 0.0, 22.99], [-9.29, 3.79, 23.18], [-11.43, 3.79, 23.36], [-6.23, 1.88, 24.09], [-6.23, 5.7, 24.09], [-8.49, 2.09, 24.2], [-8.49, 5.49, 24.2], [-11.63, 1.73, 26.27], [-11.63, 5.86, 26.25], [-9.35, 1.95, 26.35], [-9.37, 5.69, 26.34], [-8.31, 0.02, 26.99], [-12.42, -0.0, 27.27], [-12.4, 3.82, 27.6], [-8.82, 3.83, 27.54], [-11.84, 7.53, 29.33], [-9.33, 7.51, 29.3], [-9.27, 3.73, 29.66], [-11.41, 3.65, 29.99], [-6.28, 2.07, 29.84], [-6.52, 5.71, 29.94], [-8.39, 1.98, 30.45], [-8.59, 5.5, 30.68], [-5.41, 1.71, 6.94], [-5.4, 5.88, 6.94], [-3.33, 1.84, 7.68], [-3.33, 5.73, 7.69], [-2.08, 7.58, 7.69], [-6.16, 0.0, 7.96], [-6.11, 3.8, 8.2], [-2.46, 3.79, 8.35], [-5.64, 0.0, 10.07], [-3.09, 0.0, 10.1], [-3.07, 3.79, 10.41], [-5.2, 3.79, 10.58], [-18.66, 1.86, 11.26], [-18.66, 5.73, 11.26], [-2.26, 2.07, 11.39], [-2.26, 5.52, 11.39], [-5.38, 1.7, 13.41], [-5.38, 5.88, 13.41], [-3.11, 1.91, 13.52], [-3.11, 5.67, 13.52], [-2.09, 0.0, 14.25], [-6.18, 0.0, 14.43], [-6.2, 3.79, 14.62], [-2.52, 3.79, 14.69], [-5.63, 0.0, 16.5], [-3.09, 0.0, 16.57], [-3.07, 3.79, 16.76], [-5.2, 3.79, 16.95], [-0.0, 1.88, 17.68], [-0.0, 5.7, 17.68], [-2.27, 2.09, 17.79], [-2.27, 5.49, 17.79], [-5.38, 1.7, 19.82], [-5.38, 5.88, 19.82], [-3.11, 1.91, 19.93], [-3.11, 5.67, 19.93], [-2.09, 0.0, 20.66], [-6.18, 0.0, 20.85], [-6.2, 3.79, 21.04], [-2.52, 3.79, 21.11], [-5.63, 0.0, 22.92], [-3.09, 0.0, 22.99], [-3.07, 3.79, 23.18], [-5.2, 3.79, 23.36], [-0.0, 1.88, 24.09], [-0.0, 5.7, 24.09], [-2.27, 2.09, 24.2], [-2.27, 5.49, 24.2], [-5.4, 1.74, 26.23], [-5.38, 5.87, 26.23], [-3.14, 1.84, 26.31], [-3.11, 5.74, 26.33], [-2.12, 0.01, 27.19], [-6.18, 0.01, 27.2], [-6.28, 3.81, 27.46], [-2.56, 3.77, 27.36], [-5.58, 0.03, 29.28], [-3.06, 7.5, 29.62], [-3.02, 3.8, 29.43], [-5.17, 3.95, 29.85], [-0.19, 2.0, 30.65], [-18.5, 5.62, 29.78], [-2.47, 2.15, 30.59], [-1.97, 5.39, 30.37], [-17.85, 1.71, 6.94], [-17.85, 5.88, 6.94], [-15.77, 1.84, 7.68], [-15.77, 5.73, 7.69], [-14.53, 7.58, 7.69], [-18.61, 0.0, 7.96], [-18.55, 3.8, 8.2], [-14.91, 3.79, 8.35], [-18.09, 0.0, 10.07], [-15.54, 0.0, 10.1], [-15.52, 3.79, 10.41], [-17.65, 3.79, 10.58], [-12.44, 1.86, 11.26], [-12.44, 5.73, 11.26], [-14.71, 2.07, 11.39], [-14.71, 5.52, 11.39], [-17.83, 1.7, 13.41], [-17.83, 5.88, 13.41], [-15.56, 1.91, 13.52], [-15.56, 5.67, 13.52], [-14.54, 0.0, 14.25], [-18.63, 0.0, 14.43], [-18.65, 3.79, 14.62], [-14.96, 3.79, 14.69], [-18.08, 0.0, 16.5], [-15.54, 0.0, 16.57], [-15.52, 3.79, 16.76], [-17.65, 3.79, 16.95], [-12.45, 1.88, 17.68], [-12.45, 5.7, 17.68], [-14.72, 2.09, 17.79], [-14.72, 5.49, 17.79], [-17.83, 1.7, 19.82], [-17.83, 5.88, 19.82], [-15.56, 1.91, 19.93], [-15.56, 5.67, 19.93], [-14.54, 0.0, 20.66], [-18.63, 0.0, 20.85], [-18.65, 3.79, 21.04], [-14.96, 3.79, 21.11], [-18.08, 0.0, 22.92], [-15.54, 0.0, 22.99], [-15.52, 3.79, 23.18], [-17.65, 3.79, 23.36], [-12.45, 1.88, 24.09], [-12.45, 5.7, 24.09], [-14.72, 2.09, 24.2], [-14.72, 5.49, 24.2], [-17.85, 1.71, 26.23], [-17.84, 5.93, 26.27], [-15.58, 1.85, 26.33], [-15.57, 5.62, 26.35], [-14.55, 7.54, 27.05], [-18.66, 0.05, 27.32], [-0.01, 3.8, 27.4], [-14.93, 3.71, 27.45], [-18.07, 0.17, 29.42], [-15.54, 0.11, 29.38], [-15.47, 3.71, 29.52], [-17.6, 3.64, 29.71], [-12.29, 1.69, 30.84], [-12.52, 5.6, 30.29], [-14.58, 2.08, 30.6], [-14.78, 5.49, 30.37], [-0.69, 7.38, 50.71], [-4.01, 3.11, 50.43], [-15.88, 2.0, 50.38], [-1.94, 4.88, 50.2], [-15.82, 5.76, 50.1], [-2.03, 1.81, 49.85], [-17.11, 0.08, 49.75], [-1.24, 6.22, 49.68], [-5.15, 2.31, 49.6], [-17.17, 3.95, 49.4], [-4.27, 5.36, 49.39], [-18.55, 2.03, 49.05], [-4.46, 1.0, 48.98], [-18.58, 5.83, 48.79], [-2.32, 7.05, 48.76], [-5.61, 3.44, 48.47], [-2.21, 2.38, 47.55], [-5.49, 6.41, 47.27], [-17.18, 0.13, 47.26], [-3.44, 4.78, 47.09], [-17.33, 3.92, 47.03], [-3.5, 0.28, 46.74], [-18.6, 1.98, 46.58], [-2.74, 3.48, 46.46], [-15.88, 7.27, 46.38], [-0.02, 5.78, 46.28], [-5.79, 4.12, 46.13], [-1.27, 0.13, 45.83], [-5.84, 0.97, 45.73], [-1.43, 3.91, 45.6], [-3.78, 2.63, 45.54], [-16.44, 6.17, 45.3], [-3.63, 7.26, 44.34], [-16.28, 3.22, 44.1], [-18.63, 1.94, 44.03], [-4.89, 4.86, 43.89], [-0.1, 5.72, 43.81], [-4.92, 1.74, 43.49], [-1.38, 0.09, 43.36], [-4.17, 6.15, 43.26], [-17.32, 2.37, 43.17], [-1.44, 3.89, 43.05], [-16.58, 5.54, 42.92], [-2.71, 1.95, 42.6], [-16.61, 1.1, 42.52], [-2.85, 5.77, 42.38], [-5.21, 6.98, 42.32], [-17.85, 3.47, 42.07], [-5.05, 2.39, 41.11], [-17.69, 6.46, 40.87], [-1.38, 0.09, 40.8], [-6.29, 4.76, 40.66], [-1.52, 3.9, 40.59], [-6.31, 0.31, 40.27], [-2.78, 1.97, 40.14], [-5.57, 3.48, 40.02], [-0.06, 7.29, 39.93], [-2.85, 5.76, 39.83], [-17.98, 4.11, 39.7], [-4.13, 0.13, 39.38], [-18.01, 0.99, 39.3], [-4.26, 3.91, 39.15], [-15.95, 2.63, 39.09], [-0.59, 6.17, 38.85], [-15.79, 7.26, 37.89], [-0.46, 3.18, 37.62], [-2.84, 1.98, 37.59], [-17.03, 4.84, 37.43], [-2.95, 5.73, 37.37], [-17.12, 1.71, 37.06], [-4.22, 0.09, 36.93], [-16.35, 6.15, 36.81], [-1.52, 2.33, 36.71], [-4.29, 3.88, 36.6], [-0.76, 5.5, 36.45], [-5.57, 1.97, 36.17], [-0.84, 1.0, 36.13], [-5.74, 5.72, 35.94], [-17.45, 6.98, 35.93], [-2.03, 3.43, 35.61], [-17.38, 2.39, 34.72], [-2.01, 6.28, 34.44], [-4.34, 0.08, 34.49], [-18.59, 4.79, 34.1], [-4.37, 3.84, 34.11], [-18.64, 0.38, 33.85], [-5.73, 1.94, 33.79], [-17.79, 3.5, 33.56], [-3.06, 7.21, 33.59], [-5.87, 5.78, 33.46], [-2.25, 4.04, 33.25], [-16.44, 0.06, 33.08], [-2.23, 0.91, 33.11], [-16.39, 3.87, 32.86], [-0.14, 2.62, 32.63], [-3.74, 6.2, 32.49], [-10.03, 7.38, 50.71], [-13.35, 3.11, 50.43], [-6.54, 2.0, 50.38], [-11.28, 4.88, 50.2], [-6.48, 5.76, 50.1], [-11.36, 1.81, 49.85], [-7.77, 0.08, 49.75], [-10.57, 6.22, 49.68], [-14.49, 2.31, 49.6], [-7.83, 3.95, 49.4], [-13.61, 5.36, 49.39], [-9.21, 2.03, 49.05], [-13.79, 1.0, 48.98], [-9.25, 5.83, 48.79], [-11.66, 7.05, 48.76], [-14.94, 3.44, 48.47], [-11.55, 2.38, 47.55], [-14.82, 6.41, 47.27], [-7.84, 0.13, 47.26], [-12.77, 4.78, 47.09], [-8.0, 3.92, 47.03], [-12.83, 0.28, 46.74], [-9.27, 1.98, 46.58], [-12.07, 3.48, 46.46], [-6.54, 7.27, 46.38], [-9.36, 5.78, 46.28], [-15.13, 4.12, 46.13], [-10.61, 0.13, 45.83], [-15.18, 0.97, 45.73], [-10.77, 3.91, 45.6], [-13.12, 2.63, 45.54], [-7.1, 6.17, 45.3], [-12.97, 7.26, 44.34], [-6.95, 3.22, 44.1], [-9.3, 1.94, 44.03], [-14.22, 4.86, 43.89], [-9.43, 5.72, 43.81], [-14.25, 1.74, 43.49], [-10.71, 0.09, 43.36], [-13.5, 6.15, 43.26], [-7.99, 2.37, 43.17], [-10.78, 3.89, 43.05], [-7.25, 5.54, 42.92], [-12.04, 1.95, 42.6], [-7.27, 1.1, 42.52], [-12.19, 5.77, 42.38], [-14.54, 6.98, 42.32], [-8.51, 3.47, 42.07], [-14.38, 2.39, 41.11], [-8.36, 6.46, 40.87], [-10.71, 0.09, 40.8], [-15.62, 4.76, 40.66], [-10.85, 3.9, 40.59], [-15.65, 0.31, 40.27], [-12.12, 1.97, 40.14], [-14.91, 3.48, 40.02], [-9.4, 7.29, 39.93], [-12.18, 5.76, 39.83], [-8.64, 4.11, 39.7], [-13.47, 0.13, 39.38], [-8.67, 0.99, 39.3], [-13.59, 3.91, 39.15], [-6.61, 2.63, 39.09], [-9.93, 6.17, 38.85], [-6.46, 7.26, 37.89], [-9.8, 3.2, 37.64], [-12.2, 2.01, 37.55], [-7.77, 4.9, 37.45], [-12.31, 5.76, 37.33], [-7.78, 1.73, 37.08], [-13.55, 0.11, 36.88], [-7.04, 6.17, 36.82], [-10.86, 2.39, 36.7], [-13.65, 3.89, 36.59], [-10.07, 5.59, 36.45], [-14.92, 1.95, 36.12], [-10.2, 1.08, 36.06], [-15.04, 5.78, 35.9], [-8.09, 7.07, 35.94], [-11.36, 3.53, 35.62], [-7.94, 2.41, 34.78], [-11.16, 6.52, 34.28], [-13.58, 0.09, 34.28], [-9.0, 4.95, 34.32], [-13.7, 3.85, 34.1], [-9.24, 0.51, 33.77], [-15.11, 1.94, 33.72], [-8.41, 3.58, 33.71], [-12.29, 7.28, 33.36], [-15.13, 5.78, 33.39], [-11.54, 4.12, 33.29], [-7.08, 0.13, 33.07], [-11.64, 0.98, 32.63], [-7.04, 3.81, 32.87], [-9.63, 2.81, 32.96], [-12.79, 6.09, 32.36]], "largest_force_eV_per_A": 0.022}, "run_times": ["structure search with the learned potential PET-MAD and D3 (384 atoms): 1,906 s on 16 vCPUs (AMD EPYC).", "r²SCAN+rVV10 potentials and edges of a bulk crystal in our DFT code, 2 runs (16 to 32 atoms): 8 to 19 s each on 16 vCPUs (AMD EPYC, Intel Xeon).", "HSE06 band edges of a bulk crystal in our DFT code (16 atoms): 22 s on 16 vCPUs (AMD EPYC).", "HSE06 band edges of a bulk crystal in our DFT code (32 atoms): 12 s on 60 vCPUs (AMD EPYC).", "r²SCAN+rVV10 relaxation of a slab in our DFT code (384 atoms): 1,603 s on 60 vCPUs (Intel Xeon).", "r²SCAN+rVV10 single point of a slab in our DFT code (384 atoms): 778 s on 60 vCPUs (Intel Xeon).", "r²SCAN+rVV10 relaxation of a slab in our DFT code, 2 runs (192 atoms): 217 to 401 s each on 16 vCPUs (Intel Xeon).", "r²SCAN+rVV10 single point of a slab in our DFT code, 2 runs (192 atoms): 328 to 436 s each on 16 vCPUs (Intel Xeon)."]}